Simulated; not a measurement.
{"formula": "Ti13Si3", "space_group": "Pmm2", "property": "magnetic ground state among collinear orders", "method": {"name": "r²SCAN", "program": "dft", "known_error": "On metals with no moment on V to Ni or in an f shell in our tests, it told rightly whether a magnet has a net moment or is an antiferromagnet in 4 of 7, gave moments to 7 of 18 that have no magnetic order, and made weak magnets' moments several times too large. Its competing phases and elements may have used one too. Put on one zero, their energies agreed within 0.13 meV per atom in nine of ten, but about one magnetic run in fifty ended in another state."}, "notes": ["The moments are spins alone, and a site's is that within a sphere whose radius is about 0.4 of its atom's shortest bond.", "A label such as Ti1 counts that element's sites, in the structure's order.", "r²SCAN can give a metal moments that are too large, or that the real one lacks, and can choose the wrong order."], "caution": "Some of these results are doubtful; see the notes after them.", "values": {"magnetic_order": "ferrimagnetic", "kind_of_order_is_decided_in_this_method": false, "net_moment_μB_per_formula_unit": 0.2, "magnetisation_T": 0.009, "site_moments_μB": {"Ti1": -0.51, "Ti2": -0.75, "Ti3": 0.57, "Ti4": 0.41, "Ti5": 0.34, "Ti6": 0.13, "Ti7": -0.06, "Ti8": 0.15, "Ti9": -0.15}, "spin_polarisation_at_fermi_level_percent": -6, "list_of_orders": [{"order": "spins opposed in all of the Ti4–Ti9 pairs at 2.74 Å (0.2 to 0.7 μB on only 7/11 of the Ti)", "energy_meV_per_magnetic_atom": 0}, {"order": "spins opposed in all of the Ti4–Ti9 pairs at 2.74 Å, none of the Ti5–Ti8 pairs at 2.80 Å, all of the Ti2–Ti6 pairs at 2.80 Å and all of the Ti4–Ti8 pairs at 2.93 Å (0.2 to 0.7 μB on only 7/11 of the Ti)", "energy_meV_per_magnetic_atom": 2.4}, {"order": "spins opposed in all of the Ti1–Ti8 pairs at 2.76 Å, all of the Ti5–Ti8 pairs at 2.80 Å and none of the Ti4–Ti8 pairs at 2.93 Å (0.2 to 0.7 μB on only 7/11 of the Ti)", "energy_meV_per_magnetic_atom": 2.6}]}, "structure": {"cell": {"a": 4.514, "b": 6, "c": 9.447}, "sites": [["Ti", "1a", 0, 0, 0], ["Ti", "1a", 0, 0, 0.4707], ["Ti", "1b", 0, 0.5, -0.0226], ["Ti", "1c", 0.5, 0, 0.1948], ["Ti", "1d", 0.5, 0.5, 0.679], ["Ti", "2g", 0, 0.2324, 0.7273], ["Ti", "2g", 0, 0.2787, 0.237], ["Ti", "2h", 0.5, 0.2347, 0.9222], ["Ti", "2h", 0.5, 0.274, 0.4269], ["Si", "1b", 0, 0.5, 0.4977], ["Si", "1c", 0.5, 0, 0.6595], ["Si", "1d", 0.5, 0.5, 0.1616]], "relaxed_in": "r²SCAN", "starting_structure": "a guess, made by putting other elements into another crystal's structure, and relaxing or resizing it with learned potentials"}, "ground_state": {"method": "r²SCAN", "program": "dft", "energy_above_hull_meV_per_atom": 77}, "notes_on_the_results": {"notes": ["Another order lies about as low in the rougher runs, and the net moment is small, so the kind of order isn't decided.", "By their coarse meshes of k-points, the list's energies can be several meV off.", "The polarisation is averaged over about 0.1 eV, and is negative since it favours the minority spin.", "Spins are opposed in all of the Ti1–Ti4 pairs at 2.91 Å and in all of the Ti1–Ti3 pairs at 3.01 Å.", "No state is clearly lower than this one, of those found from 37 collinear starts. The list's distances and energies, per magnetic atom, are from rougher runs with fewer k-points, on the structure relaxed from parallel spins. The order that ends lowest has all of Ti4–Ti9 at 2.74 Å, all of Ti1–Ti8 at 2.76 Å, none of Ti5–Ti8 at 2.80 Å and none of Ti4–Ti8 at 2.93 Å opposed. Some spins of a parallel start turned over by themselves, so there is no relaxed parallel state to compare with. One of the rougher runs did end with its spins parallel (0.3 μB on only 3/11 of the Ti), at +13.3 on the list's scale. The list leaves out further states, from +3.0 up. The atoms that count as magnetic here are 31% of the Ti."]}}